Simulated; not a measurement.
{"property": "segregation of a dopant, solute or vacancy to a planar fault", "host": "Ru", "host_structure": "hcp", "fault": "top of the slip by 1/3[-1 2 -1 0] on (1 0 -1 0)", "guest": "Al on a site of Ru", "series": ["Guests on sites of Ru at the top of the slip by 1/3[-1 2 -1 0] on (1 0 -1 0) in hcp Ru"], "definition": "A segregation energy is that of the cell with the guest at a site, less that with it at the reference, 10.2 Å from the fault's middle. A negative one means that the fault binds the guest. The crystal has slipped by 0.40 of the vector, where its energy is highest, so a negative one lowers the barrier to slip.", "method": "r²SCAN, with plane waves and PAW, in a fixed periodic cell of 144 sites, in which the faults lie 21 Å apart and the guest 10.1 Å from its images. The learned potential PET-MAD, which knows no charge, relaxed 15 starts, with the guest or its neighbours pushed off each site. r²SCAN relaxed every atom, from each ideal site, keeping each start's symmetry, with each atomic plane's centre held sideways. The plane waves faded out smoothly about a cutoff of 450 eV, with Gaussian smearing of 0.2 eV, and energies are taken to zero width. It was relaxed on 4×4×1 k-points, and its energy is on 6×6×2. The DFT code's search for lower electronic states ran on each final structure, on the coarser mesh, and included magnetic ones. PBEsol and RPBE repeated the main sites as single points on r²SCAN's structures, at 360 and 360 eV. The structures were scaled by 0.996 for PBEsol and 1.011 for RPBE, which brings the pure host to that functional's own volume. There is no spin–orbit coupling, and no vibration or temperature. Neighbours are listed out to 3.22 Å, or to 1.22 times the nearest one's distance if that is more.", "known_errors": "These segregation energies haven't been checked against measurements. Wider or longer cells, or denser k-meshes, moved the energies of ten substitutional solutes in nonmagnetic elemental metals by 0.005 eV (5%) on average, and at most by 0.02. Larger cells weren't tried in compounds. A search with three times the starts and no symmetry changed one of 13 cases drawn at random, none of them an interstitial, by over 0.01 eV. That was Ni in TiN, by 0.06, which can leave its site in several directions. A metal's expansion is an estimate, corrected by the finer mesh's stress and a guessed stiffness, and can differ by 0.05 Å from its relaxed structure's.", "segregation_energy_on_the_site_nearest_the_fault's_middle_eV": {"r2SCAN": -0.344, "PBEsol": -0.366, "RPBE": -0.32}, "agreement": "The methods agree on the sign. They span 0.046, or 13% of their mean size.", "lowest_site_near_the_fault": {"height_ang": -1.73, "segregation_energy_eV": {"r2SCAN": -0.591, "PBEsol": -0.593, "RPBE": -0.538}}, "sites": [{"height_ang": -0.83, "segregation_energy_eV": {"r2SCAN": -0.344, "PBEsol": -0.366, "RPBE": -0.32}, "r2SCAN": {"without_the_guest": {"neighbours_ang": "1 Ru at 2.570, 4 Ru at 2.678, 2 Ru at 2.704, 2 Ru at 2.724, 2 Ru at 2.911, 2 Ru at 3.152", "bader_charge_e": 0.0}, "neighbours_ang": "1 Ru at 2.543, 2 Ru at 2.694, 3 Ru at 2.703, 1 Ru at 2.731, 1 Ru at 2.745, 1 Ru at 2.757, 2 Ru at 2.923, 2 Ru at 3.171", "move_off_the_site_ang": 0.01, "bader_charge_e": 1.91, "segregation_on_the_coarser_mesh_eV": -0.342}}, {"height_ang": -1.73, "segregation_energy_eV": {"r2SCAN": -0.591, "PBEsol": -0.593, "RPBE": -0.538}, "r2SCAN": {"without_the_guest": {"neighbours_ang": "1 Ru at 2.570, 2 Ru at 2.589, 2 Ru at 2.639, 4 Ru at 2.678, 2 Ru at 2.704", "bader_charge_e": 0.0}, "neighbours_ang": "1 Ru at 2.546, 2 Ru at 2.621, 1 Ru at 2.680, 4 Ru at 2.699, 1 Ru at 2.704, 2 Ru at 2.740", "move_off_the_site_ang": 0.03, "bader_charge_e": 1.96, "segregation_on_the_coarser_mesh_eV": -0.604}}, {"height_ang": -3.2, "segregation_energy_eV": {"r2SCAN": -0.095}, "r2SCAN": {"without_the_guest": {"neighbours_ang": "2 Ru at 2.589, 4 Ru at 2.647, 2 Ru at 2.704, 4 Ru at 2.725", "bader_charge_e": 0.01}, "neighbours_ang": "2 Ru at 2.635, 4 Ru at 2.658, 2 Ru at 2.713, 1 Ru at 2.728, 2 Ru at 2.739, 1 Ru at 2.746", "move_off_the_site_ang": 0.04, "bader_charge_e": 2.06, "segregation_on_the_coarser_mesh_eV": -0.134}}, {"height_ang": -8.68, "segregation_energy_eV": {"r2SCAN": -0.015}, "r2SCAN": {"without_the_guest": {"neighbours_ang": "6 Ru at 2.642, 2 Ru at 2.696, 4 Ru at 2.704", "bader_charge_e": 0.0}, "neighbours_ang": "6 Ru at 2.666, 2 Ru at 2.715, 2 Ru at 2.720, 2 Ru at 2.726", "move_off_the_site_ang": 0.0, "bader_charge_e": 2.05, "segregation_on_the_coarser_mesh_eV": -0.018}}, {"height_ang": 10.25, "role": "the reference", "stands_at_eV": 0.0, "r2SCAN": {"without_the_guest": {"neighbours_ang": "6 Ru at 2.642, 6 Ru at 2.705", "bader_charge_e": 0.0}, "neighbours_ang": "6 Ru at 2.664, 2 Ru at 2.720, 4 Ru at 2.729", "move_off_the_site_ang": 0.01, "bader_charge_e": 2.04}}], "relaxation_volume_at_the_reference_from_the_cell's_pressure_r2SCAN_ang3": 0.8, "clean_fault_r2SCAN": {"energy_mJ_per_m2": 1213, "expansion_along_the_normal_ang": 0.19, "volume_for_each_site_ang3": 13.62}, "perfect_crystal_r2SCAN": {"space_group": "P6_3/mmc (194)", "unstrained_cell_to_which_the_indices_refer": {"a_ang": 2.704, "b_ang": 2.704, "c_ang": 4.263, "alpha": 90.0, "beta": 90.0, "gamma": 120.0}, "bulk_modulus_at_fixed_shape_and_sites_GPa": 338}, "structures_r2SCAN": {"about": "The atoms are those nearest the guest, in Å from it, with z along the fault's normal.", "cell_ang": [[5.409, -8.525, 0.0], [5.409, 8.525, 0.0], [0.27, 0.0, 21.272]], "at_a_height_of_-0.83_ang": ["Al 0.000 0.000 0.000", "Ru 0.273 0.000 2.529", "Ru 1.327 2.164 -0.903", "Ru 1.327 -2.164 -0.903", "Ru -1.334 2.167 -0.907", "Ru -1.334 -2.167 -0.907", "Ru 2.706 0.000 0.020", "Ru -2.731 0.000 0.011", "Ru -1.351 0.000 -2.390", "Ru 1.345 0.000 -2.407", "Ru -1.100 2.157 1.637", "Ru -1.100 -2.157 1.637", "Ru 1.637 2.151 1.658", "Ru 1.637 -2.151 1.658", "Ru -2.430 0.000 2.556", "Ru -0.003 2.125 -3.174", "Ru -0.003 -2.125 -3.174", "Ru 2.977 0.000 2.558", "Ru -0.002 4.277 0.000", "Ru -0.002 -4.277 0.000", "Ru 0.268 2.139 4.007", "Ru 0.268 -2.139 4.007", "Ru -3.791 -2.116 1.662", "Ru -3.791 2.116 1.662", "Ru -4.055 -2.135 -0.895", "Ru -4.055 2.135 -0.895", "Ru 2.700 2.129 -3.166", "Ru 2.700 -2.129 -3.166", "Ru -2.706 -2.129 -3.168", "Ru -2.706 2.129 -3.168"], "at_the_reference": ["Al 0.000 0.000 0.000", "Ru 1.353 -2.155 0.787", "Ru 1.353 2.155 0.787", "Ru 0.000 -2.161 -1.558", "Ru -1.353 -2.155 0.787", "Ru 0.000 2.161 -1.558", "Ru -1.353 2.155 0.787", "Ru -1.371 0.000 -2.349", "Ru 1.370 0.000 -2.349", "Ru 2.728 0.000 -0.001", "Ru -2.728 0.000 -0.001", "Ru 1.354 0.000 2.370", "Ru -1.355 0.000 2.371", "Ru 2.703 -2.136 -1.554", "Ru 2.703 2.136 -1.554", "Ru -2.704 -2.137 -1.554", "Ru -2.704 2.137 -1.554", "Ru 0.000 -2.128 3.128", "Ru 0.000 2.128 3.128", "Ru 0.000 4.248 0.010", "Ru 0.000 -4.248 0.010", "Ru 1.351 -2.135 -3.892", "Ru 1.351 2.135 -3.892", "Ru -1.352 -2.135 -3.892", "Ru -1.352 2.135 -3.892", "Ru 4.059 -2.136 0.784", "Ru 4.059 2.136 0.784", "Ru 2.705 -2.132 3.136", "Ru 2.705 2.132 3.136", "Ru -2.705 -2.132 3.136"]}, "run_times": ["r²SCAN relaxation of the perfect crystal, in the DFT code (2 atoms): 19 s on 8 vCPUs (AMD EPYC).", "r²SCAN single points of the perfect crystal, in the DFT code (18 atoms): 277 s on 8 vCPUs (AMD EPYC).", "r²SCAN relaxations and single points along a slip, in the DFT code (18 atoms): 1,127 s on 16 vCPUs (AMD EPYC).", "a search of a guest's sites and forms on the learned potential PET-MAD (144 atoms): 38 s on 16 vCPUs (Intel Xeon).", "r²SCAN runs of the wide cell without a guest, in the DFT code, 2 runs (144 atoms): 108 to 1,258 s each on 16 vCPUs (AMD EPYC).", "r²SCAN relaxation and single point of a guest at one site, in the DFT code, 5 runs (144 atoms): 2,092 to 2,588 s each on 16 vCPUs (AMD EPYC).", "PBEsol search for the perfect crystal's volume, in the DFT code (2 atoms): 7 s on 8 vCPUs (AMD EPYC).", "PBEsol single points on r²SCAN's structures, in the DFT code, 3 runs (144 atoms): 556 to 1,007 s each on 16 vCPUs (AMD EPYC, Intel Xeon).", "RPBE search for the perfect crystal's volume, in the DFT code (2 atoms): 9 s on 8 vCPUs (AMD EPYC).", "RPBE single points on r²SCAN's structures, in the DFT code, 3 runs (144 atoms): 815 to 1,245 s each on 16 vCPUs (AMD EPYC)."]}